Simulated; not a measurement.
{"reaction": "InHF2 + AlH3 → InH2F + AlH2F", "what": "Exchange of ligands in the gas: F on In changes places with H on the Al of AlH3.", "about": "One reaction of two uncharged molecules in the gas. The first is a precursor for atomic layer or chemical vapour deposition, a fragment of one or the product of its earlier exchanges, and the other a co-reactant, etchant, by-product or radical that it may meet. Such reactions run where doses overlap, and are only analogues of those on a surface. The reaction was listed by rule, so the same pair may react faster in another way, and its molecules may never have been made. Each is taken as a monomer, though some, such as BH3 and many of Al's, dimerise. Formulas show which atoms are joined, and no multiple bonds.", "method": {"program": "PySCF 2.15.1, in Gaussian basis sets with density fitting. Elements beyond Kr have scalar-relativistic core potentials, and lighter ones no relativity.", "search": "The learned potential OrbMol-v2 searched each molecule's shapes, conformers and spins. It sought the path from random guesses with the bonds half made, and by drawing the free molecules together, and followed each saddle down on both sides. Isomers of one complex are taken to interconvert freely.", "structures": "The lowest few forms of each molecule and the lowest path's saddles were relaxed in ωB97X-D3(BJ), in def2-TZVP with def2-SVP on C and H. So were that path's intermediates, and the reactants' complex and the deepest one where the potential binds them by over 34 kJ/mol, in one whole spin. That functional also gave the harmonic vibrations (by finite differences), the dipoles, the Mayer bond orders and the Hirshfeld charges, whose free atoms are spherical, spin-restricted Hartree–Fock ones.", "energies": "Single points on those structures in def2-TZVPD, with no counterpoise correction. ωB97M-V is the main method, and each molecule has the spin that is lowest in it. Open shells are unrestricted, and so is a singlet saddle, pair's complex or molecule with a partly filled d shell, where ωB97X-D3(BJ) finds that lower. Those states were tested for stability only in that functional, from which the others start. The d⁰ molecules of Cr, Ru and Os were tested too, unless a doubt says otherwise, but are taken as open shells only where all four functionals prefer that by 8 kJ/mol or more, since exact exchange favours it. Other singlet molecules are restricted and untested. r²SCAN has no exact exchange, and usually puts barriers too low. Spin–orbit coupling is left out, but for the levels of free O, OH and halogen atoms, which are from separate first-order PBE0 runs in our DFT code.", "CCSD(T)": "On restricted Hartree–Fock orbitals with a frozen core, in def2-TZVPP, plus MP2's change on going to def2-QZVPP. It isn't extrapolated to a complete basis. Transition metals' outer s and p shells, and the d shells of Ga to Br and In to I, are correlated in these valence bases with no counterpoise correction, which overbinds their saddles and complexes (by up to 26 kJ/mol, or 39%, in a few tests in MP2).", "thermal_terms": "Ideal gases at 1 bar, of rigid rotors with unscaled harmonic vibrations, each in one conformer. The entropy of modes under about 100 cm⁻¹ is damped by Grimme's formula. All the methods share these terms.", "rates": "Transition-state theory from the free reactants over each saddle, with Eckart's tunnelling. That is in series with their meeting, as hard spheres 5 Å across, and with the products' parting, by detailed balance with such a meeting (or for a single product, with its falling apart at kT/h). They're forward rates, in the limit of high pressure, with any complex in a steady state. An error of 10 kJ/mol changes one eightfold at 300 °C. The shared entropies' error can be tenfold too, and isn't in the spread."}, "known_errors": ["Against measurements on small molecules, ωB97M-V missed three of our five marks. Its reaction enthalpies are off by 7 kJ/mol on average (8%) in 27 cases with no transition metal, which passed, and by 20 (24%) in 14 with one, which missed. Its 16 rates of abstraction are off threefold on average, which passed. Its 12 other rates are off twentyfold, and their changes between like cases by 106%, which missed. The worst are its only two of transition metals: Ti(NMe2)4 with NH3 is ten million times too slow, for no known reason, and Fe(CO)4 with H2, which changes spin, 20,000 times too fast. Its 20 activation energies are off by 7 kJ/mol (42%), which missed. In that order CCSD(T), which lacks that Ti case, is off by 6%, 16%, elevenfold, eightfold and 21%. Four more cases have no calculated rate. Nearly all the rates are of silanes and germanes, and none is of Mo, W, Ru, Rh or Ir, nor of an exchange between centres, a silylation, an addition to an oxo or a transfer of O.", "In 47 random cases with a rate, most of them small, a separate search from other random starts gave one over ten times higher in 1 (2%), by 300,000 times, and over ten times lower in 2.", "DFT refines only the potential's lowest saddle for a stage, unless that fails. "], "molecules": {"InHF2": {"spin": "singlet", "reacting_bonds": ["In–F 1.94 Å, order 0.86"], "charges_e": ["In +0.80"], "dipole_D": 3.53, "symmetry_number": 2}, "AlH3": {"spin": "singlet", "reacting_bonds": ["Al–H 1.59 Å, order 0.95"], "charges_e": ["Al +0.49"], "dipole_D": 0.0, "symmetry_number": 6}, "InH2F": {"spin": "singlet", "reacting_bonds": ["In–H 1.70 Å, order 0.95"], "charges_e": ["In +0.63"], "dipole_D": 3.07, "symmetry_number": 2}, "AlH2F": {"spin": "singlet", "reacting_bonds": ["Al–F 1.66 Å, order 1.08"], "charges_e": ["Al +0.61"], "dipole_D": 1.37, "symmetry_number": 2}}, "reaction_enthalpy_at_298_K_kJ_mol": {"ωB97M-V": -134.3, "PW6B95-D3(BJ)": -133.2, "PBE0-D3(BJ)": -132.0, "r²SCAN-D4": -132.4, "CCSD(T)": -134.5, "range": "2.5 kJ/mol, 2% of their mean size", "signs": "agree"}, "of_which_zero_point_kJ_mol": 2.3, "reaction_entropy_at_298_K_J_mol_K": 7.4, "ωB97M-V_reaction_free_energy_at_1_bar_kJ_mol": {"100 °C": -137.1, "200 °C": -137.8, "300 °C": -138.5, "400 °C": -139.2}, "paths": [{"whole_spin": "singlet", "tries": 64, "path": "The lowest found. A lower one may exist.", "stages": [{"no_barrier": "On the potential the free reactants can fall together into the products' complex with no barrier. ωB97X-D3(BJ) single points at 23 places on that approach, from +0 to -353 kJ/mol over those molecules in their lowest spins, show none over 4 kJ/mol, though one between two of them wouldn't show, and that functional and basis tend to bind more than ωB97M-V does."}], "lowest_complexes_found": [{"what": "the products' complex", "enthalpy_over_the_free_reactants_at_298_K_kJ_mol": {"ωB97M-V": -338.1, "PW6B95-D3(BJ)": -339.7, "PBE0-D3(BJ)": -338.0, "r²SCAN-D4": -346.5, "range": "8.5 kJ/mol, 2% of their mean size", "signs": "agree"}, "entropy_at_298_K_J_mol_K": -143.0, "parting": ["In–F 3.83 Å, order 0.00", "Al–H 3.80 Å, order 0.00"], "forming": ["In–H 1.69 Å, order 0.96", "Al–F 1.66 Å, order 1.07"], "other_bonds_between_the_two": ["In–Al 2.90 Å, order 0.18", "In–H 1.89 Å, order 0.46", "F–Al 1.75 Å, order 0.76"], "charge_on_the_first_reactants_atoms_e": -0.12}, {"what": "the reactants' complex", "enthalpy_over_the_free_reactants_at_298_K_kJ_mol": {"ωB97M-V": -65.2, "PW6B95-D3(BJ)": -72.3, "PBE0-D3(BJ)": -75.8, "r²SCAN-D4": -77.6, "range": "12.4 kJ/mol, 17% of their mean size", "signs": "agree"}, "entropy_at_298_K_J_mol_K": -145.4, "parting": ["In–F 1.93 Å, order 0.86", "Al–H 1.77 Å, order 0.51"], "forming": ["In–H 1.89 Å, order 0.42", "Al–F 4.06 Å, order 0.00"], "other_bonds_between_the_two": ["In–Al 2.69 Å, order 0.34", "H–Al 1.77 Å, order 0.51"], "charge_on_the_first_reactants_atoms_e": -0.04}]}], "rates": {"no_saddle": "The methods enter only by the reaction's free energy, so their agreement says nothing of the rate's error.", "°C": [100, 200, 300, 400], "log10_rate_constant_cm3_per_molecule_and_s": {"hard spheres": [-9.4, -9.3, -9.3, -9.2]}, "ωB97M-V_log10_chance_per_collision": [0.0, 0.0, 0.0, 0.0], "ωB97M-V_limited_at_300_°C_by": "the reactants' meeting, so this is only a ceiling, and the need to line up can make the real rate far lower"}, "doubts": ["Some of these results are doubtful; see the notes after them."], "notes_on_the_results": {"doubts": ["At 100 °C and 1 bar a complex's free energy in ωB97M-V is 147 kJ/mol under both the free reactants' and the products'. So once collisions have cooled it the pair can be held there, and the products may come far more slowly than this rate, which counts only free reactants."]}, "run_times": ["search over shapes, conformers and spins, with the learned potential OrbMol-v2, 4 runs (4 atoms): 10 to 15 s each on 4 vCPUs (AMD EPYC, Intel Xeon).", "ωB97X-D3(BJ) relaxations and vibrations, and single points in four functionals, in PySCF, 4 runs (4 atoms): 15 to 78 s each on 4 vCPUs (AMD EPYC).", "search for a reaction's path, with the learned potential OrbMol-v2 (8 atoms): 125 s on 16 vCPUs (AMD EPYC).", "ωB97X-D3(BJ) single points along a path, in PySCF (8 atoms): 97 s on 8 vCPUs (AMD EPYC).", "ωB97X-D3(BJ) relaxation of a complex, its vibrations, and single points in four functionals, in PySCF, 2 runs (8 atoms): 235 to 270 s each on 8 vCPUs (AMD EPYC).", "CCSD(T) in a triple-zeta basis, and MP2 in that and a quadruple-zeta one, in PySCF, 4 runs (4 atoms): 7 to 53 s each on 4 vCPUs (AMD EPYC)."]}